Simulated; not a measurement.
{"reaction": "WOF4 + SiCl4 → WOClF3 + SiCl3F", "what": "Exchange of ligands in the gas: F on W changes places with Cl on the Si of SiCl4.", "about": "One reaction of two uncharged molecules in the gas. The first is a precursor for atomic layer or chemical vapour deposition, a fragment of one or the product of its earlier exchanges, and the other a co-reactant, etchant, by-product or radical that it may meet. Such reactions run where doses overlap, and are only analogues of those on a surface. The reaction was listed by rule, so the same pair may react faster in another way, and its molecules may never have been made. Each is taken as a monomer, though some, such as BH3 and many of Al's, dimerise. Formulas show which atoms are joined, and no multiple bonds.", "method": {"program": "PySCF 2.15.1, in Gaussian basis sets with density fitting. Elements beyond Kr have scalar-relativistic core potentials, and lighter ones no relativity.", "search": "The learned potential OrbMol-v2 searched each molecule's shapes, conformers and spins. It sought the path from random guesses with the bonds half made, and by drawing the free molecules together, and followed each saddle down on both sides. Isomers of one complex are taken to interconvert freely.", "structures": "The lowest few forms of each molecule and the lowest path's saddles were relaxed in ωB97X-D3(BJ), in def2-TZVP with def2-SVP on C and H. So were that path's intermediates, and the reactants' complex and the deepest one where the potential binds them by over 34 kJ/mol, in one whole spin. That functional also gave the harmonic vibrations (by finite differences), the dipoles, the Mayer bond orders and the Hirshfeld charges, whose free atoms are spherical, spin-restricted Hartree–Fock ones.", "energies": "Single points on those structures in def2-TZVPD, with no counterpoise correction. ωB97M-V is the main method, and each molecule has the spin that is lowest in it. Open shells are unrestricted, and so is a singlet saddle, pair's complex or molecule with a partly filled d shell, where ωB97X-D3(BJ) finds that lower. Those states were tested for stability only in that functional, from which the others start. The d⁰ molecules of Cr, Ru and Os were tested too, unless a doubt says otherwise, but are taken as open shells only where all four functionals prefer that by 8 kJ/mol or more, since exact exchange favours it. Other singlet molecules are restricted and untested. r²SCAN has no exact exchange, and usually puts barriers too low. Spin–orbit coupling is left out, but for the levels of free O, OH and halogen atoms, which are from separate first-order PBE0 runs in our DFT code.", "CCSD(T)": "On restricted Hartree–Fock orbitals with a frozen core, in def2-TZVPP, plus MP2's change on going to def2-QZVPP. It isn't extrapolated to a complete basis. Transition metals' outer s and p shells, and the d shells of Ga to Br and In to I, are correlated in these valence bases with no counterpoise correction, which overbinds their saddles and complexes (by up to 26 kJ/mol, or 39%, in a few tests in MP2).", "thermal_terms": "Ideal gases at 1 bar, of rigid rotors with unscaled harmonic vibrations, each in one conformer. The entropy of modes under about 100 cm⁻¹ is damped by Grimme's formula. All the methods share these terms.", "rates": "Transition-state theory from the free reactants over each saddle, with Eckart's tunnelling. That is in series with their meeting, as hard spheres 5 Å across, and with the products' parting, by detailed balance with such a meeting (or for a single product, with its falling apart at kT/h). They're forward rates, in the limit of high pressure, with any complex in a steady state. An error of 10 kJ/mol changes one eightfold at 300 °C. The shared entropies' error can be tenfold too, and isn't in the spread."}, "known_errors": ["Against measurements on small molecules, ωB97M-V missed three of our five marks. Its reaction enthalpies are off by 7 kJ/mol on average (8%) in 27 cases with no transition metal, which passed, and by 20 (24%) in 14 with one, which missed. Its 16 rates of abstraction are off threefold on average, which passed. Its 12 other rates are off twentyfold, and their changes between like cases by 106%, which missed. The worst are its only two of transition metals: Ti(NMe2)4 with NH3 is ten million times too slow, for no known reason, and Fe(CO)4 with H2, which changes spin, 20,000 times too fast. Its 20 activation energies are off by 7 kJ/mol (42%), which missed. In that order CCSD(T), which lacks that Ti case, is off by 6%, 16%, elevenfold, eightfold and 21%. Four more cases have no calculated rate. Nearly all the rates are of silanes and germanes, and none is of Mo, W, Ru, Rh or Ir, nor of an exchange between centres, a silylation, an addition to an oxo or a transfer of O.", "In 47 random cases with a rate, most of them small, a separate search from other random starts gave one over ten times higher in 1 (2%), by 300,000 times, and over ten times lower in 2.", "DFT refines only the potential's lowest saddle for a stage, unless that fails. "], "molecules": {"WOF4": {"spin": "singlet", "reacting_bonds": ["W–F 1.85 Å, order 1.02"], "charges_e": ["W +1.01"], "dipole_D": 0.39, "symmetry_number": 4}, "SiCl4": {"spin": "singlet", "reacting_bonds": ["Si–Cl 2.02 Å, order 1.25"], "charges_e": ["Si +0.34"], "dipole_D": 0.01, "symmetry_number": 12}, "WOClF3": {"spin": "singlet", "reacting_bonds": ["W–Cl 2.27 Å, order 1.13"], "charges_e": ["W +0.92"], "dipole_D": 0.6, "symmetry_number": 1}, "SiCl3F": {"spin": "singlet", "reacting_bonds": ["Si–F 1.58 Å, order 1.18"], "charges_e": ["Si +0.42"], "dipole_D": 0.54, "symmetry_number": 3}}, "reaction_enthalpy_at_298_K_kJ_mol": {"ωB97M-V": -24.2, "PW6B95-D3(BJ)": -28.5, "PBE0-D3(BJ)": -24.5, "r²SCAN-D4": -27.2, "CCSD(T)": -31.2, "range": "7.0 kJ/mol, 26% of their mean size", "signs": "agree"}, "of_which_zero_point_kJ_mol": 0.7, "reaction_entropy_at_298_K_J_mol_K": 22.6, "ωB97M-V_reaction_free_energy_at_1_bar_kJ_mol": {"100 °C": -32.6, "200 °C": -34.8, "300 °C": -37.0, "400 °C": -39.2}, "paths": [{"whole_spin": "singlet", "tries": 192, "path": "The lowest found. A lower one may exist.", "stages": [{"saddle_between": "the reactants' complex and an intermediate with both the old and the new bonds, by descents in DFT", "imaginary_mode_cm-1": "121i", "enthalpy_over_the_free_reactants_at_298_K_kJ_mol": {"ωB97M-V": 67.4, "PW6B95-D3(BJ)": 65.9, "PBE0-D3(BJ)": 73.0, "r²SCAN-D4": 70.9, "CCSD(T)": 71.7, "range": "7.1 kJ/mol, 10% of their mean size", "signs": "agree"}, "of_which_zero_point_kJ_mol": 1.9, "entropy_at_298_K_J_mol_K": -169.5, "parting": ["W–F 2.02 Å, order 0.54", "Si–Cl 2.15 Å, order 0.88"], "forming": ["W–Cl 2.56 Å, order 0.46", "Si–F 2.14 Å, order 0.32"], "charge_on_the_first_reactants_atoms_e": -0.09, "structure_Å": "W 0.00 0.00 0.00; F 1.73 0.37 0.53; F -1.45 -0.69 -0.93; F 0.98 -0.71 -1.62; F -0.32 1.71 -0.55; O -0.68 -0.08 1.53; Cl 0.38 -2.93 -3.12; Si 1.61 -2.75 -1.54; Cl 3.44 -1.91 -1.72; Cl 2.08 -4.71 -1.14; Cl 0.65 -2.45 0.36"}]}], "rates": {"°C": [100, 200, 300, 400], "log10_rate_constant_cm3_per_molecule_and_s": {"ωB97M-V": [-24.8, -22.7, -21.3, -20.3], "PW6B95-D3(BJ)": [-24.6, -22.5, -21.2, -20.2], "PBE0-D3(BJ)": [-25.6, -23.3, -21.8, -20.7], "r²SCAN-D4": [-25.3, -23.1, -21.6, -20.6], "CCSD(T)": [-25.4, -23.2, -21.7, -20.6], "range": [1.0, 0.8, 0.6, 0.5]}, "ωB97M-V_log10_chance_per_collision": [-15.1, -13.1, -11.7, -10.8], "ωB97M-V_limited_at_300_°C_by": "a saddle", "ωB97M-V_tunnelling_factor_at_the_highest_saddle": [1.0, 1.0, 1.0, 1.0]}, "doubts": ["Some of these results are doubtful; see the notes after them."], "notes_on_the_results": {"doubts": ["In DFT the singlet path stops at an intermediate, and the rest of the way wasn't followed, so a higher saddle may have been missed."]}, "run_times": ["search over shapes, conformers and spins, with the learned potential OrbMol-v2, 4 runs (5 to 6 atoms): 10 to 20 s each on 4 vCPUs (AMD EPYC, Intel Xeon).", "ωB97X-D3(BJ) relaxations and vibrations, and single points in four functionals, in PySCF, 4 runs (5 to 6 atoms): 98 to 248 s each on 8 vCPUs (AMD EPYC).", "search for a reaction's path, with the learned potential OrbMol-v2, 2 runs (11 atoms): 194 to 570 s each on 16 vCPUs (AMD EPYC, Intel Xeon).", "ωB97X-D3(BJ) saddle search and vibrations, and single points in four functionals, in PySCF (11 atoms): 4,468 s on 16 vCPUs (Intel Xeon).", "CCSD(T) in a triple-zeta basis, and MP2 in that and a quadruple-zeta one, in PySCF (11 atoms): 5,049 s on 32 vCPUs (AMD EPYC).", "CCSD(T) in a triple-zeta basis, and MP2 in that and a quadruple-zeta one, in PySCF, 4 runs (5 to 6 atoms): 164 to 803 s each on 8 vCPUs (AMD EPYC, Intel Xeon)."]}